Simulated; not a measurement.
{"formula": "BaAu3Sn", "space_group": "P4/nmm", "property": "Bader charges", "method": {"name": "r²SCAN, with Bader's analysis of the density", "program": "our DFT code", "known_error": "In our tests on over 100 crystals, our DFT code's and VASP's mean charges of an element differed by 0.01 e in the median, and by about 0.3 e at most, in perchlorates, where our DFT code's match a calculation with all the electrons."}, "notes": ["Sites are numbered by element in the order of the structure's list, and are given only where an element's atoms differ by 0.05 e or more.", "A Bader charge is not an oxidation state: in a salt it's usually smaller, and in an alloy it also counts how the atoms share the space.", "Our own script averages the atoms' charges, and gives any maximum of the density on a bond between two like atoms of a non-metal or metalloid to those atoms.", "Electrons between the atoms, as in an electride, count as an atom's unless the density has a maximum there.", "The values leave out spin–orbit coupling."], "structure": {"origin_choice": 2, "cell": {"a": 6.732, "c": 5.676}, "sites": [["Ba", "2a", 0.75, 0.25, 0], ["Au", "2c", 0.25, 0.25, 0.2086], ["Au", "4e", 0, 0, 0.5], ["Sn", "2c", 0.25, 0.25, 0.7365]], "relaxed_in": "r²SCAN", "starting_structure": "a guess, made by putting other elements into a structure that a learned potential had relaxed, and scaling its cell"}, "values": {"mean_charges_e": {"Ba": 1.4, "Au": -0.6, "Sn": 0.41}, "charges_of_unlike_sites_e": {"Au1": -0.65, "Au2": -0.58}, "mean_basin_volumes_Å3": {"Ba": 27.0, "Au": 26.6, "Sn": 22.0}}, "ground_state": {"method": "r²SCAN", "program": "our DFT code", "energy_above_hull_meV_per_atom": 13, "magnetic_order": "none"}, "run_times": {"this_property": ["Our DFT code, r²SCAN single point with Bader charges (10 atoms, 360 k-points): 52 s on 4 vCPUs (Intel Xeon)."]}}